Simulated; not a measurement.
{"material": "P-4m2 Ga₂AsP(100) [zincblende (110)] on R-3m Bi₂Te₃(0001)", "family": "junctions of semiconductors and insulators", "design": {"substrate": "Bi2Te3", "film": "Ga2AsP", "fit": 1}, "method": "One abrupt interface between two stoichiometric slabs in vacuum, at 0 K, with the film strained to the substrate. Indices are on the axes of each space group's standard setting. Each crystal was relaxed beforehand in r²SCAN+rVV10 in VASP. The learned potential PET-MAD ranked its faces and endings, and with D3 chose the arrangement, and but for magnetic metals and some other magnets set the film's thinning and inner displacements and each slab's far face, which DFT holds as they are. r²SCAN+rVV10 in our DFT code (PAW, 480 eV, dipole correction) relaxed up to 6 Å on each side of the interface, and the same atoms of each slab alone, for up to three pairs of endings. The values are those of the pair with the highest work of separation less the cost of its two cuts, which is the potential's less what the bare slabs gain in DFT. Band edges are those of the unstrained bulk crystals in HSE06, plus any spin–orbit shift, lined up by the atoms' potentials in each slab's middle, and followed to the interface along any field there. The spin–orbit shifts of Bi₂Te₃ are HSE06's own, on that build. They're how far the whole zone's edges move, against the mean potential, when the coupling is turned on. The spin–orbit shifts of Ga₂AsP are from r²SCAN in VASP.", "check_against_measurements": {"summary": "The valence offsets were compared with published measurements on 103 pairs, whatever face was measured, and the conduction offsets on 40, many of them derived from measured gaps. They were 0.91 and 0.93 eV off (root mean square). Half of the valence offsets were within 0.38 eV, but 19 missed by over 1 eV, and the worst by 3.9 eV. Sorted afterwards, those with a face that is said to be made neutral by a partly filled plane, or with a warning of a field, did no better than predicting no change, and those with a gap of over 6 eV were about 1.2 eV off. The work and the dipole are unchecked. About a fifth of the library was added after this comparison: most of its magnets, ordered alloys and semimetals, every crystal of over 24 atoms, and those with Pr, Nd or a noble gas.", "properties": {"valence offset": {"bar": "missed, with a mean error in a change of 0.92 eV, against a bar of 0.35 and 1.76 for predicting no change", "least_change_taken_as_resolved": "0.95 eV"}, "conduction offset": {"bar": "missed, with a mean error in a change of 0.70 eV, against a bar of 0.35 and 1.42 for predicting no change", "least_change_taken_as_resolved": "0.95 eV"}}}, "known_limit": "Our DFT code often warns that a k-mesh, which is shifted off Γ, lacks the crystal's symmetry. For 107 bulk crystals with that warning, the HSE06 gaps were within 0.1 eV of VASP's. Its effect on the slabs is untested.", "warnings": ["Under this face, Ga₂AsP's ordered cell has planes with unlike shares of As and P, where a random alloy's are alike. So its bare levels and the values belong to this ordering and ending, and needn't be the alloy's.", "Ga₂AsP is a small ordered cell, which stands for a crystal whose mixed atoms are usually disordered. Its gap and band edges may differ from a random one's by a few tenths of an eV.", "Nothing tests how far the two crystals would react in time, or whether this interface could be grown. Other faces, endings or oxygen contents can give very different values."], "caution": "Some of these results are doubtful; see the notes after them.", "substrate": {"formula": "Bi2Te3", "space_group": "R-3m", "lattice_lengths_A": [4.393, 4.393, 31.582], "face": "(0001)", "cells_in_the_ending": 1, "outer_planes_before_relaxing": "Te, Bi at 1.7 Å", "on_the_relaxed_bare_face": "each element's outermost atom lies at a depth of 0.0 Å for Te and 1.7 Å for Bi", "hse06_gap_eV": 0.08, "r2scan_rvv10_gap_without_spin_orbit_coupling_eV": 0.72, "spin_orbit_coupling_included": true, "bare_ionisation_energy_eV": 5.3, "bare_electron_affinity_eV": 5.22}, "film": {"formula": "Ga2AsP", "space_group": "P-4m2", "lattice_lengths_A": [3.912, 3.912, 5.561], "face": "(100)", "cells_in_the_ending": 1, "outer_planes_before_relaxing": "GaP, GaAs at 2.0 Å", "on_the_relaxed_bare_face": "each element's outermost atom lies at a depth of 0.0 Å for P, 0.6 Å for Ga and 2.2 Å for As", "note": "The lattice lengths are the unstrained crystal's, and the bare levels the strained film's.", "hse06_gap_eV": 1.76, "r2scan_rvv10_gap_without_spin_orbit_coupling_eV": 1.45, "spin_orbit_coupling_included": true, "bare_ionisation_energy_eV": 5.34, "bare_electron_affinity_eV": 3.58}, "fit": "4 cells of Ga₂AsP(100) on 5 of Bi₂Te₃(0001), with [010] along [10-10], in 83.6 Å² and 171 atoms; the film is strained by −1.2% and −2.8% in the plane and +1.1% along its normal", "values": {"valence_offset_eV": null, "conduction_offset_eV": null, "work_of_separation_J_per_m2": 0.3, "shortest_distance_across_A": 3.12, "interface_dipole_eV": null, "alignment": null}, "standard_errors": {}, "definitions": {"valence_offset_eV": "The film's valence edge less the substrate's.", "conduction_offset_eV": "The film's conduction edge less the substrate's.", "work_of_separation_J_per_m2": "The energy to part the interface into two relaxed slabs, with the film still strained.", "shortest_distance_across_A": "The shortest distance between an atom of the substrate and one of the film.", "interface_dipole_eV": "How far joining raises the film's levels against the substrate's, from where a common vacuum level puts them."}, "search": ["the learned potential PET-MAD, with D3's dispersion, relaxed 32 placings of 2 pairs of endings, and has a work of separation of 0.29 J/m² for this one", "Bi₂Te₃ ends, before relaxing and in one cell of its face, in Te, Bi at 1.7 Å", "Ga₂AsP ends, before relaxing and in one cell of its face, in GaP, GaAs at 2.0 Å", "Ga₂AsP's indices are on its ordered cell's axes, and its (100) is the (110) face of its parent zincblende"], "other_endings": null, "bonding": "shortest distance across 3.12 Å (Ga–Te, the film's atom first); contacts within 1.17 times their covalent radii and 0.7 Å of both atoms' shortest: none", "structure": {"cell_A": [[0.0, 7.609, 0.0], [-10.983, -3.805, 0.0], [0.0, 0.0, 67.2]], "symbols": "Te Bi Te Bi Te Te Bi Te Bi Te Te Bi Te Bi Te Te Bi Te Bi Te Te Bi Te Bi Te Te Bi Te Bi Te Te Bi Te Bi Te Te Bi Te Bi Te Te Bi Te Bi Te Te Bi Te Bi Te Te Bi Te Bi Te Te Bi Te Bi Te Te Bi Te Bi Te Te Bi Te Bi Te Te Bi Te Bi Te Ga As Ga P Ga As Ga P Ga As Ga P Ga As Ga P Ga As Ga P Ga As Ga P Ga As Ga P Ga As Ga P Ga As Ga P Ga As Ga P Ga As Ga P Ga As Ga P Ga As Ga P Ga As Ga P Ga As Ga P Ga As Ga P Ga As Ga P Ga As Ga P Ga As Ga P Ga As Ga P Ga As Ga P Ga As Ga P Ga As Ga P Ga As Ga P", "substrate_atoms": 75, "positions_from_the_learned_potential_A": [[-8.78, 0.0, 6.89], [-6.58, 1.27, 8.6], [-8.78, 2.54, 10.66], [-8.79, 0.0, 12.7], [-6.59, 1.27, 14.42], [-8.79, 2.54, 17.43], [-6.59, 3.8, 19.15], [-6.59, 1.27, 21.19], [-8.79, 2.54, 23.22], [-6.59, 3.8, 24.94], [-6.59, 1.27, 27.96], [-8.79, 2.54, 29.67], [-8.75, 0.02, 31.8], [-6.58, 1.24, 33.84], [-8.92, 2.52, 35.51], [-4.39, 0.0, 6.89], [-2.19, 1.27, 8.6], [-4.39, 2.54, 10.66], [-4.39, 0.0, 12.7], [-2.2, 1.27, 14.42], [-4.39, 2.54, 17.43], [-2.2, 3.8, 19.15], [-2.2, 1.27, 21.19], [-4.39, 2.54, 23.22], [-2.2, 3.8, 24.94], [-2.2, 1.27, 27.96], [-4.39, 2.54, 29.67], [-4.41, 0.02, 31.8], [-2.2, 1.3, 33.82], [-4.35, 2.55, 35.64], [-6.58, 3.81, 6.89], [-4.39, 5.08, 8.6], [-6.59, -1.26, 10.66], [-6.59, 3.8, 12.7], [-4.39, 5.07, 14.42], [-6.59, -1.27, 17.43], [-4.39, -0.0, 19.15], [-4.39, 5.07, 21.19], [-6.59, -1.27, 23.22], [-4.39, -0.0, 24.94], [-4.39, 5.07, 27.96], [-6.59, -1.27, 29.67], [-6.62, 3.79, 31.65], [-4.43, 5.01, 33.69], [-6.52, -1.29, 35.41], [-10.98, -3.8, 6.89], [-8.78, -2.53, 8.6], [-10.98, -1.26, 10.66], [-10.98, -3.8, 12.7], [-8.79, -2.54, 14.42], [-10.98, -1.27, 17.43], [-8.79, -0.0, 19.15], [-8.79, -2.54, 21.19], [-10.98, -1.27, 23.22], [-8.79, -0.0, 24.94], [-8.79, -2.54, 27.96], [-0.0, 2.54, 29.67], [-0.02, 0.01, 31.75], [-8.81, -2.53, 33.76], [-10.89, -1.26, 35.54], [-2.19, 3.81, 6.89], [-10.98, 1.27, 8.6], [-2.19, 6.34, 10.66], [-2.2, 3.8, 12.7], [-0.0, 5.07, 14.42], [-2.2, 6.34, 17.43], [-0.0, 7.61, 19.15], [-0.0, 5.07, 21.19], [-2.2, 6.34, 23.22], [-0.0, 7.61, 24.94], [-10.98, 1.27, 27.96], [-2.2, 6.34, 29.67], [-2.18, 3.8, 31.67], [-0.05, 5.0, 33.76], [-2.31, 6.34, 35.35], [-0.11, 4.38, 59.55], [-4.4, -1.33, 60.31], [-3.19, 6.28, 58.16], [-1.83, 4.38, 57.99], [-0.51, 4.38, 56.03], [-4.54, -1.33, 56.09], [-3.19, 6.28, 54.09], [-1.83, 4.38, 54.08], [-0.53, 4.36, 52.11], [-4.58, -1.35, 52.11], [-3.19, 6.28, 50.13], [-1.83, 4.38, 50.13], [-0.53, 4.36, 48.16], [-4.58, -1.35, 48.16], [-3.19, 6.28, 46.18], [-1.83, 4.38, 46.18], [-0.53, 4.36, 44.2], [-4.58, -1.35, 44.2], [-3.19, 6.27, 42.23], [-1.83, 4.36, 42.24], [-0.56, 4.36, 40.23], [-4.59, -1.34, 40.25], [-2.83, 6.27, 38.62], [-1.66, 4.35, 38.16], [-5.6, 0.57, 59.55], [-9.89, 2.47, 60.31], [-8.68, 2.48, 58.16], [-7.32, 0.57, 57.99], [-6.0, 0.57, 56.03], [-10.03, 2.47, 56.09], [-8.68, 2.48, 54.09], [-7.32, 0.57, 54.08], [-6.03, 0.55, 52.11], [-10.07, 2.46, 52.11], [-8.68, 2.48, 50.13], [-7.32, 0.57, 50.13], [-6.03, 0.55, 48.16], [-10.07, 2.46, 48.16], [-8.68, 2.48, 46.18], [-7.32, 0.57, 46.18], [-6.03, 0.55, 44.2], [-10.07, 2.46, 44.2], [-8.69, 2.46, 42.2], [-7.32, 0.56, 42.24], [-6.04, 0.57, 40.24], [-10.09, 2.47, 40.21], [-8.42, 2.46, 38.45], [-7.16, 0.55, 38.17], [-0.11, 0.57, 59.55], [-4.4, 2.47, 60.31], [-3.19, 2.48, 58.16], [-1.83, 0.57, 57.99], [-0.51, 0.57, 56.03], [-4.54, 2.47, 56.09], [-3.19, 2.48, 54.09], [-1.83, 0.57, 54.08], [-0.53, 0.55, 52.11], [-4.58, 2.46, 52.11], [-3.19, 2.48, 50.13], [-1.83, 0.57, 50.13], [-0.53, 0.55, 48.16], [-4.58, 2.46, 48.16], [-3.19, 2.48, 46.18], [-1.83, 0.57, 46.18], [-0.53, 0.55, 44.2], [-4.58, 2.46, 44.2], [-3.19, 2.46, 42.21], [-1.83, 0.56, 42.24], [-0.56, 0.57, 40.25], [-4.59, 2.46, 40.22], [-2.97, 2.46, 38.43], [-1.65, 0.57, 38.17], [-5.6, 4.38, 59.55], [-9.89, -1.33, 60.31], [-8.68, -1.33, 58.16], [-7.32, 4.38, 57.99], [-6.0, 4.38, 56.03], [-10.03, -1.33, 56.09], [-8.68, -1.33, 54.09], [-7.32, 4.38, 54.08], [-6.03, 4.36, 52.11], [-10.07, -1.35, 52.11], [-8.68, -1.33, 50.13], [-7.32, 4.38, 50.13], [-6.03, 4.36, 48.16], [-10.07, -1.35, 48.16], [-8.68, -1.33, 46.18], [-7.32, 4.38, 46.18], [-6.03, 4.36, 44.2], [-10.07, -1.35, 44.2], [-8.66, -1.34, 42.25], [-7.32, 4.36, 42.24], [-6.04, 4.36, 40.23], [-10.08, -1.34, 40.28], [-8.35, -1.35, 38.65], [-7.15, 4.37, 38.16]], "relaxed_positions_A": [[-8.78, 0.0, 6.89], [-6.58, 1.27, 8.6], [-8.78, 2.54, 10.66], [-8.79, 0.0, 12.7], [-6.59, 1.27, 14.42], [-8.79, 2.54, 17.43], [-6.59, 3.8, 19.15], [-6.59, 1.27, 21.19], [-8.79, 2.54, 23.22], [-6.59, 3.8, 24.94], [-6.59, 1.27, 27.96], [-8.79, 2.54, 29.67], [-8.76, 0.01, 31.75], [-6.58, 1.23, 33.81], [-8.89, 2.52, 35.47], [-4.39, 0.0, 6.89], [-2.19, 1.27, 8.6], [-4.39, 2.54, 10.66], [-4.39, 0.0, 12.7], [-2.2, 1.27, 14.42], [-4.39, 2.54, 17.43], [-2.2, 3.8, 19.15], [-2.2, 1.27, 21.19], [-4.39, 2.54, 23.22], [-2.2, 3.8, 24.94], [-2.2, 1.27, 27.96], [-4.39, 2.54, 29.67], [-4.4, 0.02, 31.76], [-2.2, 1.28, 33.8], [-4.37, 2.53, 35.57], [-6.58, 3.81, 6.89], [-4.39, 5.08, 8.6], [-6.59, -1.26, 10.66], [-6.59, 3.8, 12.7], [-4.39, 5.07, 14.42], [-6.59, -1.27, 17.43], [-4.39, 0.0, 19.15], [-4.39, 5.07, 21.19], [-6.59, -1.27, 23.22], [-4.39, 0.0, 24.94], [-4.39, 5.07, 27.96], [-6.59, -1.27, 29.67], [-6.61, 3.78, 31.66], [-4.42, 5.02, 33.67], [-6.53, -1.31, 35.4], [-10.98, -3.8, 6.89], [-8.78, -2.53, 8.6], [-10.98, -1.26, 10.66], [-10.98, -3.8, 12.7], [-8.79, -2.54, 14.42], [-10.98, -1.27, 17.43], [-8.79, 0.0, 19.15], [-8.79, -2.54, 21.19], [-10.98, -1.27, 23.22], [-8.79, 0.0, 24.94], [-8.79, -2.54, 27.96], [0.0, 2.54, 29.67], [-0.01, 0.0, 31.71], [-8.81, -2.54, 33.74], [-10.92, -1.27, 35.51], [-2.19, 3.81, 6.89], [-10.98, 1.27, 8.6], [-2.19, 6.34, 10.66], [-2.2, 3.8, 12.7], [0.0, 5.07, 14.42], [-2.2, 6.34, 17.43], [0.0, 7.61, 19.15], [0.0, 5.07, 21.19], [-2.2, 6.34, 23.22], [0.0, 7.61, 24.94], [-10.98, 1.27, 27.96], [-2.2, 6.34, 29.67], [-2.18, 3.79, 31.67], [-0.02, 5.01, 33.73], [-2.26, 6.31, 35.34], [-0.12, 4.38, 59.59], [-4.4, -1.33, 60.35], [-3.2, 6.29, 58.19], [-1.84, 4.38, 58.03], [-0.52, 4.38, 56.06], [-4.55, -1.33, 56.13], [-3.2, 6.29, 54.12], [-1.84, 4.38, 54.12], [-0.54, 4.36, 52.15], [-4.59, -1.34, 52.15], [-3.2, 6.29, 50.17], [-1.84, 4.38, 50.17], [-0.54, 4.36, 48.19], [-4.59, -1.34, 48.19], [-3.2, 6.29, 46.22], [-1.84, 4.38, 46.22], [-0.54, 4.36, 44.24], [-4.59, -1.34, 44.24], [-3.19, 6.27, 42.27], [-1.83, 4.37, 42.26], [-0.57, 4.36, 40.25], [-4.6, -1.34, 40.29], [-2.84, 6.27, 38.67], [-1.67, 4.36, 38.16], [-5.61, 0.58, 59.59], [-9.9, 2.48, 60.35], [-8.69, 2.48, 58.19], [-7.33, 0.58, 58.03], [-6.01, 0.58, 56.06], [-10.04, 2.48, 56.13], [-8.69, 2.48, 54.12], [-7.33, 0.58, 54.12], [-6.03, 0.56, 52.15], [-10.08, 2.46, 52.15], [-8.69, 2.48, 50.17], [-7.33, 0.58, 50.17], [-6.03, 0.56, 48.19], [-10.08, 2.46, 48.19], [-8.69, 2.48, 46.22], [-7.33, 0.58, 46.22], [-6.03, 0.56, 44.24], [-10.08, 2.46, 44.24], [-8.69, 2.46, 42.25], [-7.33, 0.57, 42.27], [-6.06, 0.57, 40.27], [-10.1, 2.47, 40.25], [-8.39, 2.47, 38.55], [-7.15, 0.56, 38.18], [-0.12, 0.58, 59.59], [-4.4, 2.48, 60.35], [-3.2, 2.48, 58.19], [-1.84, 0.58, 58.03], [-0.52, 0.58, 56.06], [-4.55, 2.48, 56.13], [-3.2, 2.48, 54.12], [-1.84, 0.58, 54.12], [-0.54, 0.56, 52.15], [-4.59, 2.46, 52.15], [-3.2, 2.48, 50.17], [-1.84, 0.58, 50.17], [-0.54, 0.56, 48.19], [-4.59, 2.46, 48.19], [-3.2, 2.48, 46.22], [-1.84, 0.58, 46.22], [-0.54, 0.56, 44.24], [-4.59, 2.46, 44.24], [-3.19, 2.47, 42.26], [-1.83, 0.56, 42.26], [-0.57, 0.57, 40.26], [-4.59, 2.46, 40.26], [-2.92, 2.46, 38.55], [-1.65, 0.57, 38.17], [-5.61, 4.38, 59.59], [-9.9, -1.33, 60.35], [-8.69, -1.32, 58.19], [-7.33, 4.38, 58.03], [-6.01, 4.38, 56.06], [-10.04, -1.33, 56.13], [-8.69, -1.32, 54.12], [-7.33, 4.38, 54.12], [-6.03, 4.36, 52.15], [-10.08, -1.34, 52.15], [-8.69, -1.32, 50.17], [-7.33, 4.38, 50.17], [-6.03, 4.36, 48.19], [-10.08, -1.34, 48.19], [-8.69, -1.32, 46.22], [-7.33, 4.38, 46.22], [-6.03, 4.36, 44.24], [-10.08, -1.34, 44.24], [-8.67, -1.34, 42.28], [-7.32, 4.36, 42.26], [-6.06, 4.36, 40.26], [-10.09, -1.34, 40.29], [-8.34, -1.34, 38.67], [-7.14, 4.37, 38.17]], "largest_force_eV_per_A": 0.047}, "notes_on_the_results": {"warnings": ["Spin–orbit coupling may close or invert Bi₂Te₃'s gap, so its edges may be out by a few tenths of an eV.", "The comparison with measurements had no search of the whole zone, and took every spin–orbit shift from r²SCAN, so it doesn't test how the edges of Bi₂Te₃ are found here."], "why_null": "Values of valence_offset_eV, conduction_offset_eV, interface_dipole_eV, alignment and other_endings that aren't known to be sound are left out."}, "run_times": ["structure search with the learned potential PET-MAD and D3 (171 atoms): 343 s on 16 vCPUs (AMD EPYC).", "r²SCAN+rVV10 potentials and edges of a bulk crystal in our DFT code, 2 runs (4 to 5 atoms): 7 s each on 16 vCPUs (AMD EPYC, Intel Xeon).", "HSE06 band edges of a bulk crystal in our DFT code, 2 runs (4 to 5 atoms): 6 to 10 s each on 16 vCPUs (AMD EPYC).", "r²SCAN+rVV10 relaxation of a slab in our DFT code, 5 runs (75 to 171 atoms): 39 to 772 s each on 16 vCPUs (AMD EPYC, Intel Xeon).", "r²SCAN+rVV10 single point of a slab in our DFT code, 5 runs (75 to 171 atoms): 59 to 786 s each on 16 vCPUs (Intel Xeon).", "HSE06 band edges of Bi₂Te₃, at listed points and over the zone, in our DFT code (5 atoms): 14 s on 16 vCPUs (AMD EPYC).", "HSE06 band edges of Bi₂Te₃ over the zone, without and with spin–orbit coupling, each started from r²SCAN, in our DFT code (5 atoms): 174 s on 16 vCPUs (Intel Xeon).", "HSE06 band edges of Ga₂AsP, at listed points and over the zone, in our DFT code (4 atoms): 11 s on 16 vCPUs (Intel Xeon)."]}